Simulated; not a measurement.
{"subject": "Segregation of F to the Σ13 (431)[-111] symmetric tilt boundary of Cu (fcc)", "series": ["Guests at the Σ13 (431)[-111] symmetric tilt boundary of Cu (fcc), in which the guest changes", "F at the grain boundaries of Cu (fcc), in which the boundary changes", "F at the Σ13 (431)[-111] symmetric tilt boundary of fcc metals, in which the host changes"], "method": "Plane-wave PAW r²SCAN, at a cutoff of 570 eV, with no spin–orbit coupling, zero-point energy or entropy. The periodic cell has 204 sites and one guest for every 0.98 nm² of the boundary, 9.8 Å from its images. Its size is fixed, and its second boundary, whose atoms are held, is 12.2 Å away. The learned potential PET-MAD proposed forms at the boundary from 72 starts. r²SCAN relaxed 8 of those forms, mostly the likeliest to be lowest. The perfect crystal, in a cell of 108 sites, was searched likewise. The starts had the guest both on sites and in holes, and an atom that it replaces goes to the perfect crystal. A guest beside a vacancy wasn't tried, and a large one may lie lower there. Relaxations ran to 0.015 eV/Å, looser than the program's default, on 4 k-points with a Gaussian smearing of 0.25 eV. Each energy is a single point on 25 k-points, at a smearing of 0.15 eV, with a search for lower electronic states, extrapolated to no smearing. In those the program solves a few k-points and interpolates to the rest, which isn't its default, and the search's trials take a coarser mesh. The other cells' meshes are about as dense. The other methods are such single points on r²SCAN's lowest structures, scaled to their own volume of Cu: PBEsol (510 eV, lengths × 0.9964) and RPBE (510 eV, lengths × 1.0269). Neighbours are an element's atoms up to 1.25 times as far as its nearest. A segregation energy is a form's energy less that of the guest's lowest form in the perfect crystal, so a negative one means that the boundary binds it. Whether the guest would dissolve or precipitate isn't tested.", "known_errors": "In our tests on 14 cases in metals, twice the area moved the lowest segregation energy by 0.04 eV on average (6% of the mean size, and at most 0.20 eV), and the change in the work of separation by 0.05 eV on average (5% of the mean size, and at most 0.39 eV). Harder searches on other potentials found a form over 0.05 eV lower, in the bulk or at the boundary, in none of 40 random cases, and on the faces in 1 of 40.", "lab_check": "This sort missed its lab check, of segregation energies in metals. Differences between guests' enthalpies in one metal were off by 0.43 eV, or 139% of their measured size. The median of three of our higher-energy boundaries stood for a polycrystal. Ours is the lowest site's energy at 0 K, while a measurement is made hot, and averages over many sites.", "clean_boundary": {"method": "r²SCAN", "crystal": "fcc", "sigma": 13, "disorientation_deg": 27.8, "energy_J_m2": 0.94, "excess_volume_A": 0.28, "work_of_separation_J_m2": 2.81, "roomiest_hole_radius_A": 1.92, "roomiest_hole_radius_in_the_bulk_A": 1.79, "repeat_in_coincidence_cells": 1, "found_by": "A search of 692 trials on interatomic potentials, ranked by the learned PET-MAD, varied the grains' slide, the boundary's number of atoms and its repeat, at the crystal's composition. r²SCAN relaxed the lowest candidates, and this is the lowest of those that ended soundly, or the simplest that ties with it. Another form lies within 3% of its energy."}, "in_the_perfect_crystal": [{"form": "in place of Cu", "r²SCAN": {"site_without_the_guest": {"neighbours": "12 Cu at a mean 2.53 Å", "Voronoi_volume_A3": 11.4}, "guest_off_that_site_A": 0.41, "guest_to_neighbours_A": {"Cu": [2.27, 2.3, 2.31, 2.34, 2.56, 2.56, 2.62, 2.62, 2.81, 2.83, 2.84]}, "guest_Voronoi_volume_A3": 11.7, "largest_move_of_the_host_A": 0.05, "guest_Bader_charge_e": -0.75}}, {"form": "interstitial", "r²SCAN": {"nearest_site_of_the_clean_cell_A": 1.54, "guest_to_neighbours_A": {"Cu": [1.92, 1.92, 1.93, 1.93]}, "guest_Voronoi_volume_A3": 9.8, "largest_move_of_the_host_A": 0.38, "guest_Bader_charge_e": -0.76, "above_the_lowest_eV": 0.9}}], "at_the_boundary": [{"form": "in place of Cu, on the plane", "such_places_per_nm2": 3.07, "r²SCAN": {"site_without_the_guest": {"neighbours": "9 Cu at a mean 2.42 Å", "Voronoi_volume_A3": 11.4}, "guest_off_that_site_A": 0.76, "guest_to_neighbours_A": {"Cu": [2.06, 2.12, 2.14, 2.14, 2.54]}, "guest_Voronoi_volume_A3": 11.8, "largest_move_of_the_host_A": 0.26, "guest_Bader_charge_e": -0.78, "segregation_energy_eV": -1.35}}, {"form": "interstitial, 1.1 Å from the plane", "such_places_per_nm2": 6.14, "r²SCAN": {"nearest_site_of_the_clean_cell_A": 1.19, "guest_to_neighbours_A": {"Cu": [2.05, 2.07, 2.08, 2.15, 2.55]}, "guest_Voronoi_volume_A3": 11.4, "largest_move_of_the_host_A": 0.88, "guest_Bader_charge_e": -0.77, "segregation_energy_eV": -1.11}}, {"form": "in place of Cu, 2.2 Å from the plane", "such_places_per_nm2": 6.14, "r²SCAN": {"site_without_the_guest": {"neighbours": "10 Cu at a mean 2.49 Å", "Voronoi_volume_A3": 11.7}, "guest_off_that_site_A": 0.54, "guest_to_neighbours_A": {"Cu": [2.02, 2.06, 2.26, 2.34, 2.46]}, "guest_Voronoi_volume_A3": 11.8, "largest_move_of_the_host_A": 0.42, "guest_Bader_charge_e": -0.77, "segregation_energy_eV": -0.91}}, {"form": "in place of Cu, 0.8 Å from the plane", "such_places_per_nm2": 6.14, "r²SCAN": {"site_without_the_guest": {"neighbours": "11 Cu at a mean 2.50 Å", "Voronoi_volume_A3": 11.5}, "guest_off_that_site_A": 1.1, "guest_to_neighbours_A": {"Cu": [2.07, 2.14, 2.16, 2.35, 2.39]}, "guest_Voronoi_volume_A3": 12.6, "largest_move_of_the_host_A": 0.73, "guest_Bader_charge_e": -0.77, "segregation_energy_eV": -0.79}}, {"form": "in place of Cu, 1.2 Å from the plane", "such_places_per_nm2": 6.14, "r²SCAN": {"site_without_the_guest": {"neighbours": "11 Cu at a mean 2.56 Å", "Voronoi_volume_A3": 12.3}, "guest_off_that_site_A": 1.24, "guest_to_neighbours_A": {"Cu": [2.09, 2.14, 2.17, 2.23]}, "guest_Voronoi_volume_A3": 13.7, "largest_move_of_the_host_A": 0.7, "guest_Bader_charge_e": -0.76, "segregation_energy_eV": -0.76}}, {"form": "in place of Cu, on the plane (the roomiest site)", "such_places_per_nm2": 3.07, "r²SCAN": {"site_without_the_guest": {"neighbours": "13 Cu at a mean 2.74 Å", "Voronoi_volume_A3": 13.7}, "guest_off_that_site_A": 0.76, "guest_to_neighbours_A": {"Cu": [2.11, 2.19, 2.2, 2.2]}, "guest_Voronoi_volume_A3": 13.7, "largest_move_of_the_host_A": 0.17, "guest_Bader_charge_e": -0.76, "segregation_energy_eV": -0.64}}, {"form": "in place of Cu, 2.8 Å from the plane (the tightest site)", "such_places_per_nm2": 6.14, "r²SCAN": {"site_without_the_guest": {"neighbours": "12 Cu at a mean 2.52 Å", "Voronoi_volume_A3": 11.3}, "guest_off_that_site_A": 0.99, "guest_to_neighbours_A": {"Cu": [2.03, 2.12, 2.18, 2.24, 2.43]}, "guest_Voronoi_volume_A3": 12.1, "largest_move_of_the_host_A": 0.64, "guest_Bader_charge_e": -0.77, "segregation_energy_eV": -0.22}}], "lowest_form": {"segregation_energy_eV": {"r²SCAN": -1.35, "PBEsol": -1.27, "RPBE": -1.13}, "agreement": "The methods agree on the sign. In r²SCAN, PBEsol and RPBE the boundary binds the guest. They span 0.22 eV, or 16% of the largest."}, "cohesion": {"method": "The cell is parted at the weakest cut that was found for the clean boundary (others may be as weak) by 13 Å of vacuum, with a dipole correction, and relaxed. The change in the work of separation is the guest's energy on the faces less that in its lowest form at the boundary (Rice and Wang's measure), so a positive one strengthens it and a negative one embrittles it. This is ideal brittle parting, with no plasticity, and it matters only as far as the guest gathers there. r²SCAN relaxed 7 of the potential's forms on the faces.", "lab_check": "This sort passed its lab check, of the sign of a guest's effect on cohesion in metals. Most of those measurements are loose, and the size of the change is unchecked.", "with_the_guest_in_its_lowest_form_on_or_just_under_either_face": {"form": "added, 1.4 Å beyond the outermost plane of a face", "r²SCAN": {"guest_to_neighbours_A": {"Cu": [1.92, 1.95]}, "largest_move_of_the_host_A": 0.12, "guest_Bader_charge_e": -0.72, "change_in_work_function_eV": 0.44, "segregation_energy_eV": -2.75}, "change_in_work_of_separation_eV_per_guest": {"r²SCAN": -1.41, "PBEsol": -1.58, "RPBE": -1.46}, "at_this_coverage": {"r²SCAN": {"J_m2": -0.23, "percent_of_the_clean_work": -8.2}}, "agreement": "The methods agree on the sign. In r²SCAN, PBEsol and RPBE it lowers the work of separation of the boundary. They span 0.17 eV, or 11% of the largest."}, "with_the_guest_left_where_that_cut_finds_it": {"form": "1.4 Å beyond the outermost plane of a face, with one Cu site left empty on the other face", "r²SCAN": {"site_without_the_guest": {"neighbours": "6 Cu at a mean 2.46 Å"}, "guest_to_neighbours_A": {"Cu": [1.92, 1.95]}, "largest_move_of_the_host_A": 0.12, "guest_Bader_charge_e": -0.72, "change_in_work_function_eV": 0.44, "segregation_energy_eV": -2.72}, "change_in_work_of_separation_eV_per_guest": {"r²SCAN": -1.37, "PBEsol": -1.54, "RPBE": -1.44}, "at_this_coverage": {"r²SCAN": {"J_m2": -0.22, "percent_of_the_clean_work": -8.0}}, "agreement": "The methods agree on the sign. In r²SCAN, PBEsol and RPBE it lowers the work of this parting, which isn't the easiest. They span 0.17 eV, or 11% of the largest."}}, "structure": {"about": "The lowest form at the boundary, relaxed in r²SCAN, in Å, from the guest outwards. The boundary is normal to z.", "cell": [[8.258, 5.263, 0.0], [-2.064, 10.526, 0.0], [0.0, 0.0, 24.396]], "atoms": "F 0.00 0.00 0.00; Cu -0.58 1.97 -0.01; Cu 2.04 0.57 -0.01; Cu -0.57 -0.13 2.05; Cu -0.56 -0.12 -2.06; Cu 1.53 -2.03 0.00; Cu -0.57 -2.58 -1.29; Cu -0.58 -2.60 1.28; Cu -2.68 -1.11 -1.16; Cu -2.69 -1.12 1.16; Cu 1.49 -1.54 2.43; Cu 1.50 -1.53 -2.43; Cu -2.61 1.31 1.59; Cu -2.60 1.33 -1.61; Cu 1.49 2.66 1.34; Cu 1.50 2.67 -1.34; Cu 1.54 0.88 3.04; Cu 1.55 0.89 -3.05; Cu -0.57 2.29 2.71; Cu -0.56 2.29 -2.71; Cu 3.56 -1.10 1.18; Cu 3.56 -1.09 -1.18; Cu -2.65 3.24 0.00; Cu 3.66 1.33 1.65; Cu 3.66 1.34 -1.66; Cu -0.54 -1.93 -3.78; Cu -0.55 -1.94 3.78; Cu -2.58 -3.42 -0.01; Cu -2.61 -0.47 -3.49; Cu -2.61 -0.48 3.48; Cu -0.58 4.19 1.17; Cu -0.57 4.19 -1.17; Cu -4.42 0.46 -0.03; Cu 1.55 -3.93 1.57; Cu 1.56 -3.92 -1.59; Cu -0.52 0.50 4.48; Cu -0.52 0.51 -4.48; Cu 3.56 3.18 0.00; Cu -0.30 -4.76 -0.03; Cu -2.60 -2.92 -2.76; Cu -2.60 -2.93 2.75; Cu 1.58 4.68 0.01; Cu 3.61 -3.42 -0.01; Cu 3.57 -0.49 3.53; Cu 3.58 -0.48 -3.53; Cu 1.52 -0.92 4.87; Cu 1.52 -0.91 -4.87; Cu -2.67 3.75 2.40; Cu -2.66 3.77 -2.40; Cu 1.49 3.31 3.80; Cu -2.61 1.93 4.13; Cu 1.49 3.32 -3.80; Cu -2.61 1.94 -4.14; Cu -0.50 -4.34 -3.06; Cu -0.50 -4.35 3.05; Cu 3.57 -2.94 2.76; Cu 3.58 -2.93 -2.77; Cu 1.53 -3.35 -4.16; Cu 1.52 -3.35 4.15; Cu -4.72 2.64 1.32; Cu -4.71 2.65 -1.33; Cu -4.64 0.91 -3.08; Cu -4.65 0.91 3.08; Cu 3.52 3.77 2.41; Cu 3.53 3.78 -2.41; Cu 3.58 1.93 4.14; Cu 3.59 1.94 -4.15; Cu 1.50 5.23 2.22; Cu 1.51 5.24 -2.21; Cu -0.57 4.76 3.52; Cu -0.56 4.77 -3.52; Cu 1.53 1.51 5.56; Cu 1.53 1.52 -5.56; Cu -0.56 2.92 5.20; Cu -0.55 2.93 -5.20; Cu -2.60 -2.31 -5.21; Cu -2.61 -2.32 5.20; Cu -2.59 -5.30 -2.22; Cu -2.61 -5.31 2.23; Cu -2.56 -5.84 0.01; Cu -0.54 -1.32 6.25; Cu -0.53 -1.31 -6.25; Cu -2.59 0.12 5.91; Cu -2.59 0.12 -5.92; Cu -0.53 -3.73 5.56; Cu -0.53 -3.73 -5.56; Cu 3.58 -2.33 5.22; Cu 3.58 -2.33 -5.22; Cu 3.59 0.11 5.94; Cu 3.60 0.12 -5.94; Cu -0.53 1.11 6.95; Cu -0.52 1.12 -6.95; Cu -2.59 -4.73 -4.56; Cu -2.59 -4.73 4.57; Cu 1.51 -2.74 6.63; Cu 1.52 -2.73 -6.63; Cu -4.66 1.53 -5.58; Cu -4.66 1.52 5.57; Cu 3.58 4.35 4.86; Cu 3.59 4.36 -4.86; Cu 1.54 -0.30 7.33; Cu 1.55 -0.29 -7.34; Cu 1.53 5.78 4.57; Cu 1.54 5.78 -4.57; Cu 1.52 3.93 6.26; Cu 1.53 3.93 -6.26; Cu -2.61 2.54 6.63; Cu -2.61 2.54 -6.63; Cu -0.55 -6.16 -4.86; Cu -0.56 -6.17 4.86; Cu 3.58 2.53 6.63; Cu 3.59 2.54 -6.63; Cu -0.54 5.37 5.94; Cu -0.53 5.37 -5.94; Cu -2.61 -1.72 7.62; Cu -2.61 -1.72 -7.63; Cu -0.55 3.52 7.63; Cu -0.55 3.53 -7.63; Cu 1.53 2.12 8.06; Cu 1.53 2.13 -8.06; Cu -2.59 -4.13 -6.98; Cu -2.59 -4.14 6.98; Cu -2.62 -7.20 -3.81; Cu -2.63 -7.21 3.81; Cu 3.58 -1.73 -7.64; Cu 3.58 -1.73 7.64; Cu -0.54 -3.13 8.06; Cu -0.53 -3.13 -8.06; Cu -0.52 -0.71 8.68; Cu -0.51 -0.71 -8.68; Cu -2.58 0.74 8.38; Cu -2.58 0.74 -8.38; Cu 3.61 0.73 8.39; Cu 3.62 0.74 -8.40; Cu -0.52 -5.55 -7.34; Cu -0.53 -5.56 7.33; Cu -2.60 -6.58 -6.26; Cu -2.61 -6.58 6.26; Cu 1.50 -2.11 9.13; Cu 1.50 -2.11 -9.13; Cu -4.66 2.13 -8.06; Cu -4.66 2.13 8.06; Cu 3.61 4.96 7.33; Cu 3.61 4.97 -7.33; Cu 1.54 6.38 6.99; Cu 1.54 6.38 -6.99; Cu -0.52 1.73 9.43; Cu -0.52 1.73 -9.43; Cu 1.55 -4.53 8.40; Cu 1.55 -4.53 -8.40; Cu 1.55 4.54 8.68; Cu 1.55 4.54 -8.68; Cu 1.58 0.30 -9.81; Cu 1.58 0.30 9.81; Cu -2.63 3.16 9.12; Cu -2.63 3.16 -9.12; Cu 3.56 3.15 9.12; Cu 3.56 3.16 -9.12; Cu -2.59 -1.16 9.98; Cu -2.59 -1.16 -9.98; Cu -2.59 -3.53 9.44; Cu -2.58 -3.52 -9.44; Cu 3.60 -1.16 -9.99; Cu 3.60 -1.17 9.99; Cu 3.61 -3.53 9.44; Cu 3.61 -3.53 -9.45; Cu -0.53 4.09 9.98; Cu -0.53 4.10 -9.99; Cu -4.61 0.30 9.80; Cu -4.61 0.30 -9.80; Cu -2.58 -5.97 -8.68; Cu -2.58 -5.98 8.68; Cu -0.58 -2.51 10.60; Cu -0.58 -2.51 -10.61; Cu -0.48 -4.96 9.80; Cu -0.48 -4.96 -9.81; Cu -0.52 -0.10 11.03; Cu -0.52 -0.10 -11.03; Cu 1.49 2.75 10.60; Cu 1.49 2.75 -10.61; Cu -2.57 1.43 10.88; Cu -2.57 1.43 -10.88; Cu 3.62 1.43 10.88; Cu 3.62 1.43 -10.88; Cu 1.56 -3.83 10.88; Cu 1.56 -3.83 -10.88; Cu -4.71 2.75 10.60; Cu -4.71 2.75 -10.61; Cu 1.55 5.16 11.03; Cu 1.55 5.16 -11.03; Cu 1.52 0.86 12.20; Cu 1.26 -1.66 12.20; Cu -0.56 2.24 12.20; Cu -2.68 -0.60 12.20; Cu -2.58 -5.36 11.03; Cu -2.58 -5.36 -11.03; Cu 3.52 -0.60 12.20; Cu -2.63 -3.02 12.20; Cu -0.54 -4.41 12.20; Cu -2.86 3.60 12.20; Cu 3.57 -3.02 12.20; Cu -0.61 4.67 12.20; Cu -4.67 0.86 12.20; Cu 3.33 3.60 12.20"}, "run_times": ["relaxations with the learned potential PET-MAD, which propose the guest's sites, 4 runs (108 to 204 atoms): 140 to 845 s each on 16 vCPUs (AMD EPYC, Intel Xeon).", "r²SCAN relaxation, 5 runs (108 to 109 atoms): 110 to 409 s each on 8 vCPUs (AMD EPYC).", "r²SCAN single point, with a search for lower electronic states, in the DFT code, 12 runs (108 to 205 atoms): 37 to 109 s each on one H100.", "r²SCAN single point, with a search for lower electronic states, in the DFT code (109 atoms): 39 s on one H200.", "PBEsol stresses of the perfect crystal, for its lattice, in the DFT code (1 atoms): 4 s on 16 vCPUs (AMD EPYC).", "PBEsol single point, with a search for lower electronic states, in the DFT code, 7 runs (108 to 205 atoms): 25 to 55 s each on one H100.", "RPBE stresses of the perfect crystal, for its lattice, in the DFT code (1 atoms): 5 s on 16 vCPUs (AMD EPYC).", "RPBE single point, with a search for lower electronic states, in the DFT code, 7 runs (108 to 205 atoms): 25 to 63 s each on one H100.", "r²SCAN relaxation, 14 runs (204 to 205 atoms): 171 to 1,424 s each on 16 vCPUs (AMD EPYC, AMD EPYC 9755, Intel Xeon, Intel Xeon 6975P-C).", "r²SCAN single point, with a search for lower electronic states, in the DFT code (204 atoms): 992 s on 32 vCPUs (AMD EPYC).", "r²SCAN relaxation, 12 runs (204 to 205 atoms): 15 to 59 s each on one H100."]}